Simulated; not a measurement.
{"title": "Ordered monolayers of R–SH (R = 1H,1H,2H,2H-perfluorohexyl) on bare Rh(111)", "method": "Plane-wave PAW DFT in VASP 6.6.1, at 0 K with no vibrations. rev-vdW-DF2 relaxed the structures, and r²SCAN+rVV10, optB88-vdW and BEEF-vdW are single points on those. The three vdW-DFs use VASP's recommended PAW datasets at 500 eV, and r²SCAN+rVV10 harder ones at 600 eV. The single points have real-space projectors, a dipole correction and on a metal a finer mesh of k-points than the relaxations. Smearing is Gaussian, of 0.15 eV on a metal and otherwise 0.03, and energies are extrapolated to none. At each density, rigid molecules with extended chains were packed from random starts, the learned potential PET-MAD-S with D3 relaxed and varied the best of those, and DFT relaxed the lowest few. The free molecule is the lowest of up to four conformers, with its chain extended.", "known_errors": "This kind of calculation missed our marks against measured monolayers, each of which was compared at its measured density, or else at the one with the lowest energy per molecule. For 33 layers the change of work function was off by 0.5 to 0.6 eV (69 to 87%, by the functional), mostly too negative, which is about as poor as guessing one value. Only 8 of those were measured from a clean face, and there rev-vdW-DF2 was off by 0.4 eV (56%). The tilts of 22 were off by 23° (109%), mostly too large. The thicknesses of 13 were off by 18%, and the densities of 18 by 19%, both mostly too small. The energies are unchecked. A second, harder search of 55 random layers found a packing over 0.1 eV lower for 3 of them, by up to 0.3 eV (16%). It moved their changes of work function, which depend strongly on the packing, by about 0.14 eV (12%) on average, and by up to 1.6 eV. Finer k-points moved 16 layers' energies by at most 0.02 eV (0.3% on average). The layer is a perfect crystal with at most three molecules in its cell, on a flat face. So small a cell can space the heads unevenly, which overstates a layer's crowding. A real layer has disordered chains, domains and pinholes, and may rebuild the face, as thiolates do on Cu, Ag and Au by binding adatoms. The search started from the stated form of the head, with acidic protons free to move, so another form may be lower. No barrier to forming the layer, or to its falling apart, was calculated. The energies leave out the entropy that a gas loses on binding, and any solvent, so they don't by themselves say which density forms. ", "face": {"name": "bare Rh(111)", "made": "The slab was cut from the bulk crystal, with 4 atomic layers. The lowest 2 are held at the bulk's places. It keeps the lattice constants of r²SCAN+rVV10, and was relaxed again in each layer's own cell.", "caveat": "In r²SCAN+rVV10 this slab is slightly lower with weak magnetic moments, which are probably an artefact of the functional."}, "molecule": {"formula": "C₆H₅F₉S", "smiles": "SCCC(F)(F)C(F)(F)C(F)(F)C(F)(F)F", "R": "1H,1H,2H,2H-perfluorohexyl"}, "equation": "R–SH → RS* + ½ H₂", "notation": "* marks what is on the face, and a negative energy is downhill from the clean face and the gas. A tilt is from the face's normal, and the thickness runs from the clean face's highest atom to each molecule's highest, both other than H, and is averaged over the cell's molecules. The change of work function is that of the vacuum level over the face, against that under the slab.", "layers": [{"molecules_per_nm²": 3.22, "area_per_molecule_Å²": 31.1, "molecules_in_the_cell": 2, "k_points": "4×8", "energy_of_the_equation_per_molecule_eV": {"rev-vdW-DF2": -2.41, "r²SCAN+rVV10": -2.71, "optB88-vdW": -2.63, "BEEF-vdW": -2.03}, "energy_per_area_in_rev-vdW-DF2_eV_per_nm²": -7.8, "change_of_work_function_eV": {"rev-vdW-DF2": -0.15, "r²SCAN+rVV10": -0.09, "optB88-vdW": -0.1, "BEEF-vdW": 0.03}, "work_function_of_the_clean_slab_eV": {"rev-vdW-DF2": 5.45, "r²SCAN+rVV10": 5.24, "optB88-vdW": 5.45, "BEEF-vdW": 5.36}, "tilt_of_each_tail_degrees": [50, 39], "thickness_Å": 8.4, "gauche_bonds_within_the_cell's_tails": 0, "each_molecule's_bonds_to_the_face_Å": ["S–Rh 2.29, S–Rh 2.30, S–Rh 2.84", "S–Rh 2.29, S–Rh 2.30, S–Rh 2.89"], "packings_relaxed_with_the_potential": 80, "DFT's_other_packings_above_it_eV_per_molecule": [0.06, 0.12]}, {"molecules_per_nm²": 2.68, "area_per_molecule_Å²": 37.3, "molecules_in_the_cell": 1, "k_points": "6×8", "energy_of_the_equation_per_molecule_eV": {"rev-vdW-DF2": -2.42, "r²SCAN+rVV10": -2.7, "optB88-vdW": -2.61, "BEEF-vdW": -2.02}, "energy_per_area_in_rev-vdW-DF2_eV_per_nm²": -6.5, "change_of_work_function_eV": {"rev-vdW-DF2": -0.31, "r²SCAN+rVV10": -0.25, "optB88-vdW": -0.27, "BEEF-vdW": -0.14}, "work_function_of_the_clean_slab_eV": {"rev-vdW-DF2": 5.46, "r²SCAN+rVV10": 5.24, "optB88-vdW": 5.46, "BEEF-vdW": 5.36}, "tilt_of_each_tail_degrees": [52], "thickness_Å": 7.7, "gauche_bonds_within_the_cell's_tails": 0, "each_molecule's_bonds_to_the_face_Å": ["S–Rh 2.29, S–Rh 2.29, S–Rh 2.97"], "packings_relaxed_with_the_potential": 56, "DFT's_other_packings_above_it_eV_per_molecule": [0.09, 0.1]}, {"molecules_per_nm²": 2.3, "area_per_molecule_Å²": 43.5, "molecules_in_the_cell": 1, "k_points": "7×7", "energy_of_the_equation_per_molecule_eV": {"rev-vdW-DF2": -2.31, "r²SCAN+rVV10": -2.58, "optB88-vdW": -2.48, "BEEF-vdW": -1.89}, "energy_per_area_in_rev-vdW-DF2_eV_per_nm²": -5.3, "change_of_work_function_eV": {"rev-vdW-DF2": -0.09, "r²SCAN+rVV10": -0.05, "optB88-vdW": -0.05, "BEEF-vdW": 0.06}, "work_function_of_the_clean_slab_eV": {"rev-vdW-DF2": 5.46, "r²SCAN+rVV10": 5.25, "optB88-vdW": 5.46, "BEEF-vdW": 5.36}, "tilt_of_each_tail_degrees": [58], "thickness_Å": 7.2, "gauche_bonds_within_the_cell's_tails": 0, "each_molecule's_bonds_to_the_face_Å": ["S–Rh 2.29, S–Rh 2.30, S–Rh 2.92"], "packings_relaxed_with_the_potential": 53, "DFT's_other_packings_above_it_eV_per_molecule": [0.03, 0.06]}], "between_the_densities": {"molecules_per_nm²_with_the_lowest_energy_per_molecule": {"rev-vdW-DF2": 2.68, "r²SCAN+rVV10": 3.22, "optB88-vdW": 3.22, "BEEF-vdW": 3.22}, "one_density_is_within_0.05_eV_of_the_lowest_in_every_method": true, "energy_of_each_added_molecule_eV": {"from 2.30 to 2.68 per nm²": {"rev-vdW-DF2": -3.1, "r²SCAN+rVV10": -3.4, "optB88-vdW": -3.4, "BEEF-vdW": -2.8}, "from 2.68 to 3.22 per nm²": {"rev-vdW-DF2": -2.3, "r²SCAN+rVV10": -2.7, "optB88-vdW": -2.8, "BEEF-vdW": -2.1}}, "note": "An added molecule's energy is a small difference between two layers, which magnifies their errors several times."}, "structure_of_one_layer": {"molecules_per_nm²": 3.22, "cell_Å": [[-9.375, 6.959, 0.0], [-2.679, -4.639, 0.0], [0.0, 0.0, 36.0]], "atoms_Å": ["Rh -8.04 1.55 1.00 held", "Rh -6.70 0.77 3.19 held", "Rh -5.36 0.00 5.36", "Rh -3.98 -0.77 7.52", "Rh -10.71 1.55 1.00 held", "Rh -9.37 0.77 3.19 held", "Rh -8.04 -0.00 5.40", "Rh -6.71 -0.78 7.64", "Rh -6.70 3.87 1.00 held", "Rh -5.36 3.09 3.19 held", "Rh -4.01 2.32 5.37", "Rh -2.67 1.52 7.62", "Rh -9.37 3.87 1.00 held", "Rh -8.04 3.09 3.19 held", "Rh -6.69 2.32 5.36", "Rh -5.37 1.53 7.52", "Rh -2.68 -3.09 1.00 held", "Rh -10.71 3.09 3.19 held", "Rh -9.36 2.32 5.36", "Rh -8.04 1.53 7.63", "Rh -2.68 1.55 1.00 held", "Rh -1.34 0.77 3.19 held", "Rh 0.01 -0.00 5.35", "Rh -10.74 1.54 7.51", "Rh -1.34 -0.77 1.00 held", "Rh -9.37 5.41 3.19 held", "Rh -8.03 4.64 5.35", "Rh -6.68 3.87 7.52", "Rh -4.02 -0.77 1.00 held", "Rh -2.68 -1.55 3.19 held", "Rh -1.33 -2.32 5.38", "Rh -9.39 3.88 7.60", "Rh -6.70 -0.77 1.00 held", "Rh -5.36 -1.55 3.19 held", "Rh -4.02 -2.32 5.35", "Rh -2.67 -3.10 7.52", "Rh -5.36 1.55 1.00 held", "Rh -4.02 0.77 3.19 held", "Rh -2.68 0.00 5.37", "Rh -1.33 -0.77 7.53", "S -5.82 7.50 9.45", "C -7.21 6.90 10.52", "C -7.88 8.11 11.16", "C -9.10 7.71 11.97", "F -8.83 6.63 12.79", "F -10.12 7.31 11.12", "C -9.64 8.86 12.87", "F -8.59 9.37 13.60", "F -10.11 9.85 12.04", "C -10.76 8.47 13.88", "F -10.23 7.70 14.86", "F -11.72 7.74 13.22", "C -11.49 9.67 14.57", "F -12.35 9.19 15.49", "F -10.60 10.48 15.18", "F -12.18 10.39 13.66", "H -7.93 6.31 9.91", "H -6.76 6.24 11.27", "H -8.22 8.82 10.38", "H -7.17 8.64 11.82", "S -3.14 2.78 9.47", "C -4.42 1.93 10.52", "C -5.16 2.97 11.36", "C -5.95 2.32 12.48", "F -5.13 1.56 13.27", "F -6.92 1.46 11.97", "C -6.67 3.35 13.39", "F -5.71 4.09 14.03", "F -7.40 4.20 12.59", "C -7.65 2.77 14.47", "F -7.07 1.71 15.10", "F -8.79 2.34 13.83", "C -8.10 3.78 15.57", "F -9.06 3.20 16.32", "F -7.06 4.11 16.38", "F -8.59 4.91 15.02", "H -5.11 1.35 9.89", "H -3.84 1.23 11.15", "H -5.85 3.55 10.72", "H -4.45 3.68 11.82"]}, "run_times": ["rev-vdW-DF2 relaxation of a molecule in VASP, with the learned potential PET-MAD-S choosing the steps (21 atoms): 427 s on 32 vCPUs (AMD EPYC).", "single points of a molecule in VASP, in rev-vdW-DF2, optB88-vdW, BEEF-vdW (21 atoms): 1,040 s on 32 vCPUs (AMD EPYC).", "single points of a molecule in VASP, in r²SCAN+rVV10 (21 atoms): 209 s on 32 vCPUs (AMD EPYC).", "rev-vdW-DF2 relaxation of a molecule in VASP, with the learned potential PET-MAD-S choosing the steps (2 atoms): 160 s on 8 vCPUs (AMD EPYC).", "single points of a molecule in VASP, in rev-vdW-DF2, optB88-vdW, BEEF-vdW (2 atoms): 206 s on 8 vCPUs (AMD EPYC).", "single points of a molecule in VASP, in r²SCAN+rVV10 (2 atoms): 183 s on 8 vCPUs (AMD EPYC).", "search over packings with the learned potential PET-MAD-S and D3 (80 atoms): 559 s on 32 vCPUs (AMD EPYC).", "rev-vdW-DF2 relaxation in VASP, with the learned potential PET-MAD-S choosing the steps, 3 runs (80 atoms): 3,413 to 7,552 s each on 32 vCPUs (AMD EPYC, Intel Xeon).", "rev-vdW-DF2 relaxation in VASP, with the learned potential PET-MAD-S choosing the steps, 13 runs (24 to 48 atoms): 1,229 to 5,072 s each on 16 vCPUs (AMD EPYC, Intel Xeon).", "single points in VASP, in rev-vdW-DF2, optB88-vdW, BEEF-vdW, 2 runs (80 atoms): 8,591 to 9,081 s each on 32 vCPUs (AMD EPYC).", "single points in VASP, in rev-vdW-DF2, optB88-vdW, BEEF-vdW, 6 runs (24 to 48 atoms): 5,047 to 10,367 s each on 16 vCPUs (AMD EPYC, Intel Xeon).", "single points in VASP, in r²SCAN+rVV10, 6 runs (24 to 80 atoms): 4,677 to 17,072 s each on 32 vCPUs (AMD EPYC, Intel Xeon).", "single points in VASP, in rev-vdW-DF2, with spin (80 atoms): 2,227 s on 32 vCPUs (AMD EPYC).", "search over packings with the learned potential PET-MAD-S and D3, 2 runs (44 to 48 atoms): 205 to 250 s each on 16 vCPUs (AMD EPYC).", "single points in VASP, in rev-vdW-DF2, with spin, 2 runs (44 to 48 atoms): 1,758 to 2,314 s each on 16 vCPUs (AMD EPYC)."]}